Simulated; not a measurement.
{"material": "amorphous As₂₆Ge₁₅Te₅₉", "family": "chalcogenide glasses", "design": {"Ge": 15, "As": 26, "Sb": 0, "Si": 0, "Ga": 0, "chalcogens": {"Te": 100}}, "nominal_atomic_percent": {"As": 26, "Ge": 15, "Te": 59.0}, "method": "One small cell of this glass, which a learned potential quenched from the melt. r²SCAN-D3 in the DFT code relaxed the atoms without spin, in a cell whose volume the potential had set, and HSE06 was run on the result. A gap lies between a cell's highest filled and lowest empty levels at Γ. The gap without tail states leaves about four orbitals per hundred atoms out of each band. The formation energy is from the elements' crystals, with no correction. The quench is many orders of magnitude faster than any real melt's, and the glass has no hydrogen or pores, so a deposited film may be denser or lighter. This composition may crystallise or unmix when it is really melted. In tests r²SCAN-D3 lowered the potential's resting cells by 20 to 75 meV/atom, so the potential's structures are approximate.", "check_against_measurements": "None of these values has been checked against measurements.", "atoms_in_the_cell": {"As": 20, "Ge": 12, "Te": 46}, "shows_crystalline_order": false, "formation_energy_ev_per_atom": 0.072, "r2scan_gap_ev": 0.285, "r2scan_gap_without_tail_states_ev": 1.143, "hse06_gap_ev": 0.511, "hse06_gap_without_tail_states_ev": 1.474, "relaxation": {"converged": true, "steps": 55, "energy_change_ev": -3.793, "largest_force_left_ev_per_angstrom": 0.045}, "structure_from_the_learned_potential": {"cubic_cell_side_angstrom": 13.77, "positions_angstrom": {"As": [[6.204, 9.474, 4.945], [1.919, 3.165, 5.234], [4.28, 12.638, 13.491], [7.057, 6.05, 7.932], [8.251, 11.867, 11.958], [10.544, 4.563, 7.621], [0.881, 12.077, 6.491], [7.487, 2.712, 9.005], [5.178, 5.497, 12.418], [3.499, 1.335, 13.101], [0.844, 13.514, 4.428], [4.814, 0.287, 9.92], [12.097, 1.552, 2.6], [5.471, 9.073, 13.023], [8.887, 5.799, 6.214], [5.107, 11.542, 9.648], [8.485, 4.535, 0.891], [0.404, 10.09, 5.065], [5.423, 9.627, 2.575], [1.171, 3.412, 10.909]], "Ge": [[5.846, 11.301, 11.981], [2.721, 9.271, 5.307], [2.714, 11.457, 10.233], [1.345, 5.842, 7.798], [8.156, 10.938, 4.53], [0.771, 3.68, 13.363], [11.774, 4.734, 11.274], [9.6, 8.05, 6.971], [7.954, 8.148, 1.976], [10.976, 11.495, 1.898], [12.056, 4.171, 5.712], [7.664, 5.819, 12.699]], "Te": [[12.568, 2.342, 10.522], [1.06, 5.83, 2.981], [12.762, 11.617, 10.107], [4.686, 7.645, 11.0], [11.142, 9.399, 10.619], [7.917, 13.101, 5.954], [13.377, 6.491, 5.7], [8.125, 0.624, 10.873], [4.826, 3.786, 10.524], [3.32, 8.004, 3.093], [2.205, 0.135, 9.466], [1.231, 1.34, 0.663], [1.087, 11.373, 2.865], [5.17, 6.008, 6.085], [10.532, 1.196, 0.5], [8.354, 11.37, 1.914], [5.629, 1.423, 7.591], [8.094, 8.442, 12.981], [2.858, 3.672, 7.647], [12.213, 9.162, 1.703], [6.747, 5.684, 2.434], [11.784, 7.855, 8.414], [7.513, 8.666, 8.37], [6.348, 3.153, 4.908], [10.382, 9.844, 5.275], [2.225, 11.188, 12.798], [3.251, 7.819, 7.527], [9.612, 2.138, 7.501], [9.131, 5.171, 10.655], [12.229, 12.441, 7.486], [4.823, 2.42, 1.308], [7.524, 0.957, 3.72], [7.205, 2.389, 13.696], [12.192, 4.69, 0.097], [4.607, 12.209, 2.33], [11.722, 12.654, 13.452], [2.434, 5.456, 0.522], [10.682, 3.567, 3.602], [0.52, 5.954, 10.4], [4.423, 11.199, 5.846], [10.453, 7.142, 2.284], [11.408, 13.127, 3.978], [1.336, 9.643, 9.003], [13.533, 2.148, 6.373], [8.47, 12.099, 9.291], [3.2, 0.899, 4.81]]}}, "structure_relaxed_by_dft": {"cubic_cell_side_angstrom": 13.77, "positions_angstrom": {"As": [[6.632, 9.344, 4.934], [2.144, 2.895, 5.513], [4.321, 12.275, 13.578], [7.273, 6.206, 7.827], [8.403, 11.616, 12.09], [10.62, 4.756, 7.576], [0.776, 12.033, 6.726], [7.092, 3.807, 8.583], [4.787, 5.606, 12.893], [3.448, 1.902, 12.818], [0.374, 13.203, 4.493], [4.664, 13.721, 10.165], [12.414, 1.843, 2.682], [5.382, 8.867, 13.017], [9.12, 6.15, 6.151], [5.099, 11.3, 9.841], [8.48, 4.502, 1.033], [0.628, 9.821, 5.567], [5.77, 9.25, 2.528], [0.636, 3.445, 10.53]], "Ge": [[5.967, 11.1, 12.13], [3.028, 9.198, 5.378], [2.732, 11.001, 10.467], [1.685, 5.454, 7.493], [8.365, 11.059, 4.39], [0.225, 4.272, 12.833], [11.021, 4.953, 10.603], [9.82, 8.428, 6.918], [8.183, 8.121, 1.996], [11.238, 11.416, 2.158], [12.19, 4.148, 5.757], [7.286, 5.441, 12.855]], "Te": [[12.014, 2.495, 10.096], [0.531, 6.353, 2.34], [12.401, 12.124, 10.4], [4.823, 7.401, 10.947], [11.22, 9.52, 10.769], [8.013, 12.986, 6.075], [13.602, 6.359, 5.678], [8.29, 0.418, 11.67], [4.092, 3.831, 11.124], [3.444, 7.992, 3.04], [1.995, 13.489, 10.156], [1.364, 2.515, 0.649], [0.805, 10.981, 3.177], [5.461, 6.014, 5.972], [11.31, 1.488, 0.31], [8.602, 11.826, 1.844], [5.194, 0.693, 7.689], [8.089, 8.001, 13.014], [3.454, 2.848, 7.855], [11.78, 9.213, 0.559], [6.961, 5.81, 2.684], [11.887, 8.196, 8.526], [7.797, 9.657, 7.896], [5.57, 2.41, 4.71], [10.734, 9.946, 4.862], [2.613, 10.327, 13.068], [3.496, 7.581, 7.506], [9.059, 2.677, 7.355], [8.381, 3.928, 10.953], [12.082, 12.28, 7.681], [4.662, 2.829, 1.155], [7.609, 0.939, 3.749], [7.374, 2.122, 0.763], [11.498, 4.834, 13.355], [4.909, 11.746, 2.3], [12.48, 12.725, 0.231], [1.223, 6.637, 13.419], [10.903, 3.818, 3.476], [0.639, 6.041, 9.876], [4.83, 11.08, 5.746], [11.601, 7.41, 2.526], [11.433, 13.527, 4.134], [1.369, 9.418, 8.949], [13.628, 2.082, 6.535], [8.423, 12.229, 9.5], [3.042, 0.803, 4.237]]}}, "run_times": ["a learned potential's quench at 0.5 K/ps in LAMMPS, 4 melts to a run, 4 runs (400 atoms): 5,879 to 6,152 s each on 4 vCPUs (AMD EPYC).", "a learned potential's quench of 6 small cells in LAMMPS (78 atoms): 169 s on 4 vCPUs (AMD EPYC).", "r²SCAN-D3 relaxation, 6 runs (78 to 83 atoms): 156 to 1,014 s each on 16 vCPUs (Intel Xeon).", "r²SCAN-D3 single point, 6 runs (78 to 83 atoms): 14 to 27 s each on 16 vCPUs (Intel Xeon).", "HSE06 single point, 6 runs (78 to 83 atoms): 45 to 103 s each on 16 vCPUs (Intel Xeon)."]}